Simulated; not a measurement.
{"material": "Fm-3m BaSe(100) on P4₁2₁2 TeO₂(101)", "family": "junctions of semiconductors and insulators", "design": {"substrate": "TeO2", "film": "BaSe", "fit": 1}, "method": "One abrupt interface between two stoichiometric slabs in vacuum, at 0 K, with the film strained to the substrate. Indices are on the axes of each space group's standard setting. Each crystal was relaxed beforehand in r²SCAN+rVV10 in VASP. The learned potential PET-MAD ranked its faces and endings, and with D3 chose the arrangement, and but for magnetic metals and some other magnets set the film's thinning and inner displacements and each slab's far face, which DFT holds as they are. r²SCAN+rVV10 in our DFT code (PAW, 480 eV, dipole correction) relaxed up to 6 Å on each side of the interface, and the same atoms of each slab alone, for up to three pairs of endings. The values are those of the pair with the highest work of separation less the cost of its two cuts, which is the potential's less what the bare slabs gain in DFT. Band edges are those of the unstrained bulk crystals in HSE06, plus any spin–orbit shift from r²SCAN in VASP, lined up by the atoms' potentials in each slab's middle, and followed to the interface along any field there.", "check_against_measurements": {"summary": "The valence offsets were compared with published measurements on 103 pairs, whatever face was measured, and the conduction offsets on 40, many of them derived from measured gaps. They were 0.91 and 0.93 eV off (root mean square). Half of the valence offsets were within 0.38 eV, but 19 missed by over 1 eV, and the worst by 3.9 eV. Sorted afterwards, those with a face that is said to be made neutral by a partly filled plane, or with a warning of a field, did no better than predicting no change, and those with a gap of over 6 eV were about 1.2 eV off. The work and the dipole are unchecked. About a fifth of the library was added after this comparison: most of its magnets, ordered alloys and semimetals, every crystal of over 24 atoms, and those with Pr, Nd or a noble gas.", "properties": {"valence offset": {"bar": "missed, with a mean error in a change of 0.92 eV, against a bar of 0.35 and 1.76 for predicting no change", "least_change_taken_as_resolved": "0.95 eV"}, "conduction offset": {"bar": "missed, with a mean error in a change of 0.70 eV, against a bar of 0.35 and 1.42 for predicting no change", "least_change_taken_as_resolved": "0.95 eV"}}}, "known_limit": "Our DFT code often warns that a k-mesh, which is shifted off Γ, lacks the crystal's symmetry. For 107 bulk crystals with that warning, the HSE06 gaps were within 0.1 eV of VASP's. Its effect on the slabs is untested.", "warnings": ["Nothing tests how far the two crystals would react in time, or whether this interface could be grown. Other faces, endings or oxygen contents can give very different values."], "substrate": {"formula": "TeO2", "space_group": "P4_12_12", "lattice_lengths_A": [4.776, 4.776, 7.6], "face": "(101)", "cells_in_the_ending": 1, "outer_planes_before_relaxing": "TeO₂, TeO at 0.9 Å, O at 1.2 Å, TeO at 1.7 Å", "on_the_relaxed_bare_face": "each element's outermost atom lies at a depth of 0.0 Å for O and 0.1 Å for Te", "hse06_gap_eV": 4.13, "r2scan_rvv10_gap_without_spin_orbit_coupling_eV": 3.46, "spin_orbit_coupling_included": true, "bare_ionisation_energy_eV": 7.07, "bare_electron_affinity_eV": 2.94}, "film": {"formula": "BaSe", "space_group": "Fm-3m", "lattice_lengths_A": [6.609, 6.609, 6.609], "face": "(100)", "cells_in_the_ending": 1, "outer_planes_before_relaxing": "BaSe, BaSe at 3.3 Å", "on_the_relaxed_bare_face": "each element's outermost atom lies at a depth of 0.0 Å for Se and 0.0 Å for Ba", "note": "The lattice lengths are the unstrained crystal's, and the bare levels the strained film's.", "hse06_gap_eV": 2.67, "r2scan_rvv10_gap_without_spin_orbit_coupling_eV": 2.31, "spin_orbit_coupling_included": true, "bare_ionisation_energy_eV": 4.71, "bare_electron_affinity_eV": 2.05}, "fit": "2 cells of BaSe(100) on 1 of TeO₂(101), with [011] along [010], in 42.9 Å² and 84 atoms; the film is strained by +2.2% and −4.0% in the plane and +0.5% along its normal", "values": {"valence_offset_eV": 1.76, "conduction_offset_eV": 0.3, "work_of_separation_J_per_m2": 0.66, "shortest_distance_across_A": 2.69, "interface_dipole_eV": -0.6, "alignment": "staggered (type II), with the lower conduction edge in TeO₂ and the higher valence edge in BaSe"}, "standard_errors": {}, "definitions": {"valence_offset_eV": "The film's valence edge less the substrate's.", "conduction_offset_eV": "The film's conduction edge less the substrate's.", "work_of_separation_J_per_m2": "The energy to part the interface into two relaxed slabs, with the film still strained.", "shortest_distance_across_A": "The shortest distance between an atom of the substrate and one of the film.", "interface_dipole_eV": "How far joining raises the film's levels against the substrate's, from where a common vacuum level puts them."}, "search": ["the learned potential PET-MAD, with D3's dispersion, relaxed 32 placings, and has a work of separation of 0.70 J/m² for this one", "TeO₂ ends, before relaxing and in one cell of its face, in TeO₂, TeO at 0.9 Å, O at 1.2 Å, TeO at 1.7 Å", "BaSe ends, before relaxing and in one cell of its face, in BaSe, BaSe at 3.3 Å"], "other_endings": [], "bonding": "shortest distance across 2.69 Å (Ba–O, the film's atom first); contacts within 1.17 times their covalent radii and 0.7 Å of both atoms' shortest: Ba–O 4.7 per nm² at 2.69–2.83 Å, Ba–Te 2.3 per nm² at 3.41 Å", "structure": {"cell_A": [[4.776, 0.0, 0.0], [0.0, 8.976, 0.0], [0.0, 0.0, 51.2]], "symbols": "Te O O O Te O O Te O O O Te Te O O O Te O O Te O O O Te Te O O O Te O O Te O O O Te Te O O O Te O O Te O O O Te Te O O O Te O O Te O O O Te Ba Se Ba Se Ba Se Ba Se Ba Se Ba Se Ba Se Ba Se Ba Se Ba Se Ba Se Ba Se", "substrate_atoms": 60, "positions_from_the_learned_potential_A": [[4.73, 7.47, 6.65], [0.72, 5.41, 6.8], [3.87, 0.23, 6.55], [4.03, 2.97, 7.05], [2.68, 1.7, 7.38], [3.37, 6.71, 7.73], [1.03, 8.15, 8.14], [0.17, 4.39, 8.28], [1.56, 3.12, 8.53], [1.62, 5.57, 9.43], [3.11, 1.05, 9.12], [2.27, 7.32, 9.42], [4.69, 1.4, 10.56], [0.66, 7.74, 10.73], [4.13, 3.18, 10.78], [3.63, 5.8, 11.28], [2.5, 4.29, 11.59], [3.54, 0.51, 11.79], [1.16, 1.86, 12.21], [0.11, 7.05, 12.41], [1.23, 5.57, 12.7], [1.73, 8.14, 13.22], [3.04, 3.69, 13.29], [2.28, 0.96, 13.42], [4.67, 3.95, 14.62], [0.66, 1.22, 14.75], [4.12, 5.74, 14.82], [3.62, 8.32, 15.34], [2.5, 6.83, 15.63], [3.54, 3.05, 15.83], [1.16, 4.4, 16.25], [0.11, 0.62, 16.46], [1.23, 8.11, 16.74], [1.73, 1.71, 17.27], [3.04, 6.23, 17.33], [2.28, 3.5, 17.47], [4.67, 6.49, 18.66], [0.66, 3.76, 18.8], [4.12, 8.29, 18.86], [3.62, 1.88, 19.39], [2.5, 0.4, 19.67], [3.54, 5.59, 19.88], [1.16, 6.94, 20.3], [0.1, 3.18, 20.52], [1.23, 1.66, 20.83], [1.75, 4.27, 21.33], [3.03, 8.71, 21.38], [2.31, 6.06, 21.52], [4.69, 0.12, 22.61], [0.81, 6.38, 23.03], [4.04, 1.87, 22.7], [3.94, 4.36, 23.58], [2.58, 3.06, 23.77], [3.55, 8.26, 23.96], [1.1, 0.7, 24.23], [0.33, 5.74, 24.76], [1.62, 4.37, 25.11], [1.7, 7.1, 25.55], [3.11, 2.12, 25.32], [2.39, 8.94, 25.39], [0.03, 0.48, 44.63], [2.42, 2.73, 44.65], [2.42, 2.73, 41.39], [0.03, 0.48, 41.38], [0.03, 0.48, 38.06], [2.42, 2.72, 38.06], [2.42, 2.72, 34.74], [0.03, 0.48, 34.74], [0.04, 0.51, 31.36], [2.42, 2.72, 31.41], [2.41, 2.84, 27.84], [0.09, 0.47, 28.05], [0.03, 4.97, 44.63], [2.42, 7.21, 44.65], [2.42, 7.21, 41.39], [0.03, 4.97, 41.38], [0.03, 4.96, 38.06], [2.42, 7.21, 38.06], [2.42, 7.21, 34.74], [0.03, 4.96, 34.74], [0.03, 4.93, 31.43], [2.42, 7.22, 31.51], [2.4, 7.13, 28.29], [4.77, 5.0, 28.21]], "relaxed_positions_A": [[4.73, 7.47, 6.65], [0.72, 5.41, 6.8], [3.87, 0.23, 6.55], [4.03, 2.97, 7.05], [2.68, 1.7, 7.38], [3.37, 6.71, 7.73], [1.03, 8.15, 8.14], [0.17, 4.39, 8.28], [1.56, 3.12, 8.53], [1.62, 5.57, 9.43], [3.11, 1.05, 9.12], [2.27, 7.32, 9.42], [4.69, 1.4, 10.56], [0.66, 7.74, 10.73], [4.13, 3.18, 10.78], [3.63, 5.8, 11.28], [2.5, 4.29, 11.59], [3.54, 0.51, 11.79], [1.16, 1.86, 12.21], [0.11, 7.05, 12.41], [1.23, 5.57, 12.7], [1.73, 8.14, 13.22], [3.04, 3.69, 13.29], [2.28, 0.96, 13.42], [4.67, 3.95, 14.62], [0.66, 1.22, 14.75], [4.12, 5.74, 14.82], [3.62, 8.32, 15.34], [2.5, 6.83, 15.63], [3.54, 3.05, 15.83], [1.16, 4.4, 16.25], [0.11, 0.62, 16.46], [1.23, 8.11, 16.74], [1.73, 1.71, 17.27], [3.04, 6.23, 17.33], [2.28, 3.5, 17.47], [4.67, 6.49, 18.66], [0.66, 3.76, 18.8], [4.12, 8.29, 18.86], [3.62, 1.88, 19.39], [2.5, 0.4, 19.67], [3.54, 5.59, 19.88], [1.16, 6.94, 20.3], [0.11, 3.17, 20.52], [1.23, 1.67, 20.81], [1.74, 4.27, 21.33], [3.02, 8.7, 21.37], [2.3, 6.06, 21.52], [4.66, 0.1, 22.62], [0.8, 6.36, 23.01], [4.03, 1.86, 22.7], [3.92, 4.35, 23.58], [2.57, 3.05, 23.77], [3.51, 8.25, 23.94], [1.07, 0.65, 24.23], [0.33, 5.73, 24.75], [1.6, 4.37, 25.07], [1.71, 7.06, 25.54], [3.09, 2.11, 25.31], [2.35, 8.91, 25.4], [0.09, 0.45, 44.58], [2.47, 2.7, 44.6], [2.47, 2.7, 41.34], [0.09, 0.46, 41.34], [0.08, 0.45, 38.01], [2.47, 2.69, 38.01], [2.47, 2.69, 34.69], [0.08, 0.45, 34.69], [0.1, 0.47, 31.33], [2.48, 2.68, 31.32], [2.47, 2.78, 27.84], [0.18, 0.4, 27.95], [0.09, 4.94, 44.58], [2.47, 7.19, 44.6], [2.47, 7.19, 41.34], [0.09, 4.94, 41.34], [0.08, 4.94, 38.01], [2.47, 7.18, 38.01], [2.47, 7.18, 34.69], [0.08, 4.94, 34.69], [0.09, 4.9, 31.41], [2.48, 7.18, 31.45], [2.47, 7.07, 28.26], [4.84, 4.94, 28.14]], "largest_force_eV_per_A": 0.032}, "run_times": ["structure search with the learned potential PET-MAD and D3 (84 atoms): 212 s on 16 vCPUs (AMD EPYC).", "r²SCAN+rVV10 potentials and edges of a bulk crystal in our DFT code, 2 runs (2 to 12 atoms): 5 to 7 s each on 16 vCPUs (AMD EPYC, Intel Xeon).", "HSE06 band edges of a bulk crystal in our DFT code, 2 runs (2 to 12 atoms): 6 to 10 s each on 16 vCPUs (AMD EPYC).", "r²SCAN+rVV10 relaxation of a slab in our DFT code, 3 runs (24 to 84 atoms): 13 to 325 s each on 16 vCPUs (AMD EPYC, Intel Xeon).", "r²SCAN+rVV10 single point of a slab in our DFT code, 3 runs (24 to 84 atoms): 34 to 168 s each on 16 vCPUs (Intel Xeon)."]}